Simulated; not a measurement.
{"material": "I-42m Ag₂BaGeS₄(001) on Pm-3m RbCaF₃(100)", "family": "junctions of semiconductors and insulators", "design": {"substrate": "RbCaF3", "film": "Ag2BaGeS4", "fit": 1}, "method": "One abrupt interface between two stoichiometric slabs in vacuum, at 0 K, with the film strained to the substrate. Indices are on the axes of each space group's standard setting. Each crystal was relaxed beforehand in r²SCAN+rVV10 in VASP. The learned potential PET-MAD ranked its faces and endings, and with D3 chose the arrangement, and but for magnetic metals and some other magnets set the film's thinning and inner displacements and each slab's far face, which DFT holds as they are. r²SCAN+rVV10 in our DFT code (PAW, 480 eV, dipole correction) relaxed up to 6 Å on each side of the interface, and the same atoms of each slab alone, for up to three pairs of endings. The values are those of the pair with the highest work of separation less the cost of its two cuts, which is the potential's less what the bare slabs gain in DFT. Band edges are those of the unstrained bulk crystals in HSE06, plus any spin–orbit shift from r²SCAN in VASP, lined up by the atoms' potentials in each slab's middle, and followed to the interface along any field there.", "check_against_measurements": {"summary": "The valence offsets were compared with published measurements on 103 pairs, whatever face was measured, and the conduction offsets on 40, many of them derived from measured gaps. They were 0.91 and 0.93 eV off (root mean square). Half of the valence offsets were within 0.38 eV, but 19 missed by over 1 eV, and the worst by 3.9 eV. Sorted afterwards, those with a face that is said to be made neutral by a partly filled plane, or with a warning of a field, did no better than predicting no change, and those with a gap of over 6 eV were about 1.2 eV off. The work and the dipole are unchecked. About a fifth of the library was added after this comparison: most of its magnets, ordered alloys and semimetals, every crystal of over 24 atoms, and those with Pr, Nd or a noble gas.", "properties": {"valence offset": {"bar": "missed, with a mean error in a change of 0.92 eV, against a bar of 0.35 and 1.76 for predicting no change", "least_change_taken_as_resolved": "0.95 eV"}, "conduction offset": {"bar": "missed, with a mean error in a change of 0.70 eV, against a bar of 0.35 and 1.42 for predicting no change", "least_change_taken_as_resolved": "0.95 eV"}}}, "known_limit": "Our DFT code often warns that a k-mesh, which is shifted off Γ, lacks the crystal's symmetry. For 107 bulk crystals with that warning, the HSE06 gaps were within 0.1 eV of VASP's. Its effect on the slabs is untested.", "warnings": ["Nothing tests how far the two crystals would react in time, or whether this interface could be grown. Other faces, endings or oxygen contents can give very different values."], "caution": "Some of these results are doubtful; see the notes after them.", "substrate": {"formula": "RbCaF3", "space_group": "Pm-3m", "lattice_lengths_A": [4.438, 4.438, 4.438], "face": "(100)", "cells_in_the_ending": 1, "outer_planes_before_relaxing": "CaF₂, RbF at 2.2 Å", "on_the_relaxed_bare_face": "each element's outermost atom lies at a depth of 0.0 Å for F, 0.0 Å for Ca and 2.1 Å for Rb", "hse06_gap_eV": 8.72, "r2scan_rvv10_gap_without_spin_orbit_coupling_eV": 7.38, "spin_orbit_coupling_included": true, "bare_ionisation_energy_eV": 8.13, "bare_electron_affinity_eV": -0.58}, "film": {"formula": "Ag2BaGeS4", "space_group": "I-42m", "lattice_lengths_A": [6.813, 6.813, 8.001], "face": "(001)", "cells_in_the_ending": 1, "outer_planes_before_relaxing": "Ag, S₂ at 0.7 Å, BaGe at 2.0 Å (the cut goes through a plane of Ag₂, and leaves it partly filled, with Ag)", "on_the_relaxed_bare_face": "each element's outermost atom lies at a depth of 0.0 Å for S, 0.1 Å for Ag, 1.1 Å for Ge and 1.3 Å for Ba", "note": "The lattice lengths are the unstrained crystal's, and the bare levels the strained film's.", "hse06_gap_eV": 1.63, "r2scan_rvv10_gap_without_spin_orbit_coupling_eV": 0.98, "spin_orbit_coupling_included": true, "bare_ionisation_energy_eV": 5.27, "bare_electron_affinity_eV": 3.65}, "fit": "2 cells of Ag₂BaGeS₄(001) on 5 of RbCaF₃(100), with [1-10] along [012], in 98.5 Å² and 221 atoms; the film is strained by +3.0% and +3.0% in the plane and −3.3% along its normal", "values": {"valence_offset_eV": 5.05, "conduction_offset_eV": -2.04, "work_of_separation_J_per_m2": 0.45, "shortest_distance_across_A": 2.75, "interface_dipole_eV": 2.19, "alignment": "straddling (type I), with the lower conduction edge in Ag₂BaGeS₄ and the higher valence edge in Ag₂BaGeS₄"}, "standard_errors": {}, "definitions": {"valence_offset_eV": "The film's valence edge less the substrate's.", "conduction_offset_eV": "The film's conduction edge less the substrate's.", "work_of_separation_J_per_m2": "The energy to part the interface into two relaxed slabs, with the film still strained.", "shortest_distance_across_A": "The shortest distance between an atom of the substrate and one of the film.", "interface_dipole_eV": "How far joining raises the film's levels against the substrate's, from where a common vacuum level puts them."}, "search": ["the learned potential PET-MAD, with D3's dispersion, relaxed 32 placings of 2 pairs of endings, and has a work of separation of 0.51 J/m² for this one", "RbCaF₃ ends, before relaxing and in one cell of its face, in CaF₂, RbF at 2.2 Å", "Ag₂BaGeS₄ ends, before relaxing and in one cell of its face, in Ag, S₂ at 0.7 Å, BaGe at 2.0 Å (the cut goes through a plane of Ag₂, and leaves it partly filled, with Ag)"], "other_endings": ["in the same DFT with RbCaF₃ ending in RbF, CaF₂ at 2.2 Å, which ranks 0.14 J/m² behind: valence offset +4.83 eV, conduction offset −2.26 eV, dipole +1.60 eV and work of separation 0.31 J/m², with a bare ionisation energy of 8.50 eV for RbCaF₃ and Ba–F nearest across (its joined cell's furthest atom, of Ag, moved 1.03 Å)"], "bonding": "shortest distance across 2.75 Å (Ag–F, the film's atom first); contacts within 1.17 times their covalent radii and 0.7 Å of both atoms' shortest: Ba–F 4.1 per nm² at 2.79–2.82 Å, S–Ca 4.1 per nm² at 2.90–2.97 Å, Ag–Ca 3.0 per nm² at 3.45–3.55 Å", "structure": {"cell_A": [[4.438, 8.875, 0.0], [-8.875, 4.438, 0.0], [0.0, 0.0, 57.6]], "symbols": "Rb F Ca F F Rb F Ca F F Rb F Ca F F Rb F Ca F F Rb F Ca F F Rb F Ca F F Rb F Ca F F Rb F Ca F F Rb F Ca F F Rb F Ca F F Rb F Ca F F Rb F Ca F F Rb F Ca F F Rb F Ca F F Rb F Ca F F Rb F Ca F F Rb F Ca F F Rb F Ca F F Rb F Ca F F Rb F Ca F F Rb F Ca F F Rb F Ca F F Rb F Ca F F Rb F Ca F F Rb F Ca F F Ag S S Ba Ge S S Ag Ag S S Ba Ge S S Ag Ag S S Ba Ge S S Ag Ag S S Ba Ge S S Ag Ag S S Ba Ge S S Ag Ag S S Ba Ge S S Ag Ag S S Ba Ge S S Ag Ag S S Ba Ge S S Ag Ag S S Ba Ge S S Ag Ag S S Ba Ge S S Ag Ag S S Ba Ge S S Ag Ag S S Ba Ge S S Ag", "substrate_atoms": 125, "positions_from_the_learned_potential_A": [[-4.44, 4.44, 7.03], [-2.22, 6.66, 6.81], [-2.22, 6.65, 9.02], [-4.44, 6.65, 9.05], [-2.22, 4.44, 9.05], [-4.44, 4.43, 11.28], [-2.22, 6.66, 11.25], [-2.22, 6.66, 13.47], [-4.44, 6.66, 13.47], [-2.22, 4.44, 13.47], [-4.44, 4.44, 15.68], [-2.22, 6.66, 15.68], [-2.22, 6.66, 17.9], [-4.44, 6.66, 17.9], [-2.22, 4.44, 17.9], [-4.44, 4.44, 20.12], [-2.22, 6.66, 20.12], [-2.22, 6.66, 22.34], [-4.44, 6.66, 22.34], [-2.22, 4.44, 22.34], [-4.41, 4.45, 24.47], [-2.24, 6.66, 24.62], [-2.21, 6.66, 26.87], [-4.4, 6.52, 26.26], [-2.16, 4.37, 27.6], [-4.44, 8.87, 7.03], [-2.22, 11.1, 6.81], [-2.22, 11.09, 9.02], [-4.44, 11.09, 9.05], [-2.22, 8.88, 9.05], [-4.44, 8.87, 11.28], [-2.22, 11.1, 11.25], [-2.22, 11.09, 13.47], [-4.44, 11.09, 13.47], [-2.22, 8.88, 13.47], [-4.44, 8.88, 15.68], [-2.22, 11.09, 15.68], [-2.22, 11.09, 17.9], [-4.44, 11.09, 17.9], [-2.22, 8.88, 17.9], [-4.44, 8.88, 20.12], [-2.22, 11.09, 20.12], [-2.22, 11.09, 22.34], [-4.44, 11.09, 22.34], [-2.22, 8.88, 22.34], [-4.52, 8.77, 24.46], [-2.44, 10.75, 24.59], [-2.24, 11.17, 26.71], [-4.42, 10.91, 27.59], [-2.27, 8.95, 27.6], [4.44, 8.87, 7.03], [-6.66, 6.66, 6.81], [-6.66, 6.65, 9.02], [-0.0, 2.21, 9.05], [-6.66, 4.44, 9.05], [4.43, 8.87, 11.28], [-6.66, 6.66, 11.25], [-6.66, 6.66, 13.47], [-0.0, 2.22, 13.47], [-6.66, 4.44, 13.47], [0.0, 0.0, 15.68], [-6.66, 6.66, 15.68], [-6.66, 6.66, 17.9], [-0.0, 2.22, 17.9], [-6.66, 4.44, 17.9], [0.0, 0.0, 20.12], [-6.66, 6.66, 20.12], [-6.66, 6.66, 22.34], [-0.0, 2.22, 22.34], [-6.66, 4.44, 22.34], [4.43, 8.87, 24.3], [-6.91, 6.8, 24.56], [-6.64, 6.59, 26.73], [-0.02, 2.42, 27.59], [-6.83, 4.43, 26.12], [-0.0, 4.44, 7.03], [2.22, 6.66, 6.81], [2.21, 6.65, 9.02], [-0.0, 6.65, 9.05], [2.21, 4.44, 9.05], [-0.01, 4.43, 11.28], [2.22, 6.66, 11.25], [2.22, 6.66, 13.47], [0.0, 6.66, 13.47], [2.22, 4.44, 13.47], [-0.0, 4.44, 15.68], [2.22, 6.66, 15.68], [2.22, 6.66, 17.9], [0.0, 6.66, 17.9], [2.22, 4.44, 17.9], [-0.0, 4.44, 20.12], [2.22, 6.66, 20.12], [2.22, 6.66, 22.34], [0.0, 6.66, 22.34], [2.22, 4.44, 22.34], [0.1, 4.53, 24.45], [2.5, 6.52, 24.56], [2.19, 6.71, 26.72], [-0.04, 6.77, 26.21], [2.21, 4.44, 26.62], [-0.0, 8.87, 7.03], [-2.22, 2.22, 6.81], [-2.22, 2.22, 9.02], [-0.0, 11.09, 9.05], [2.21, 8.88, 9.05], [-0.01, 8.87, 11.28], [-2.22, 2.22, 11.25], [-2.22, 2.22, 13.47], [-0.0, 11.09, 13.47], [2.22, 8.88, 13.47], [-0.0, 8.88, 15.68], [-2.22, 2.22, 15.68], [-2.22, 2.22, 17.9], [-0.0, 11.09, 17.9], [2.22, 8.88, 17.9], [-0.0, 8.88, 20.12], [-2.22, 2.22, 20.12], [-2.22, 2.22, 22.34], [-0.0, 11.09, 22.34], [2.22, 8.88, 22.34], [-0.02, 8.89, 24.45], [-2.0, 2.55, 24.59], [-2.2, 2.14, 26.72], [-4.44, 2.23, 26.41], [2.38, 8.89, 26.14], [-2.23, 6.68, 50.65], [0.52, 2.35, 50.78], [-2.76, 4.36, 50.79], [-5.56, 5.56, 49.46], [-1.12, 3.35, 49.65], [-2.44, 11.63, 48.36], [-4.25, 8.37, 48.37], [-4.45, 2.24, 47.64], [-0.02, 0.02, 47.64], [-3.89, 4.76, 46.9], [-7.24, 6.37, 46.9], [-1.13, 3.34, 45.68], [-5.57, 5.56, 45.68], [-4.74, 7.23, 44.45], [-6.4, 3.89, 44.45], [-2.24, 6.68, 43.75], [-4.46, 2.24, 43.75], [0.54, 2.51, 43.04], [-2.8, 4.17, 43.05], [-5.57, 5.56, 41.81], [-1.13, 3.34, 41.81], [-2.52, 11.67, 40.58], [-4.18, 8.33, 40.58], [-4.46, 2.24, 39.88], [-2.24, 6.67, 39.88], [-3.9, 4.73, 39.18], [-7.23, 6.39, 39.18], [-1.13, 3.34, 37.95], [-5.57, 5.56, 37.94], [-4.74, 7.23, 36.71], [-6.4, 3.89, 36.72], [-2.24, 6.68, 36.01], [-4.46, 2.24, 36.01], [0.54, 2.51, 35.31], [-2.8, 4.17, 35.31], [-5.57, 5.56, 34.08], [-1.13, 3.34, 34.07], [-2.51, 11.63, 32.82], [-4.21, 8.35, 32.84], [-4.46, 2.24, 32.42], [-2.25, 6.67, 32.22], [-3.84, 4.77, 31.48], [-7.3, 6.34, 31.51], [-1.04, 3.44, 29.97], [-5.59, 5.53, 30.33], [-4.94, 7.24, 29.09], [-6.35, 3.76, 29.21], [-4.47, 2.27, 29.38], [-0.01, 0.02, 50.65], [-1.7, 9.01, 50.78], [-4.98, 11.01, 50.79], [1.1, 7.78, 49.46], [-3.34, 10.0, 49.65], [-0.22, 4.97, 48.36], [-2.03, 1.72, 48.37], [2.21, 4.46, 47.64], [-2.23, 6.67, 47.64], [2.77, 6.98, 46.9], [-0.59, 8.59, 46.9], [-3.35, 10.0, 45.68], [1.09, 7.78, 45.68], [1.92, 9.45, 44.45], [0.25, 6.11, 44.45], [-0.02, 0.02, 43.75], [2.2, 4.46, 43.75], [-1.68, 9.17, 43.04], [-5.01, 10.83, 43.05], [1.09, 7.78, 41.81], [-3.35, 10.0, 41.81], [-0.3, 5.01, 40.58], [-1.96, 1.68, 40.58], [2.2, 4.46, 39.88], [-0.02, 0.02, 39.88], [2.76, 6.95, 39.18], [-0.58, 8.61, 39.18], [-3.35, 10.0, 37.95], [1.09, 7.78, 37.94], [1.92, 9.45, 36.71], [0.25, 6.11, 36.72], [-0.02, 0.02, 36.01], [2.2, 4.46, 36.01], [-1.68, 9.17, 35.31], [-5.01, 10.83, 35.31], [1.09, 7.78, 34.08], [-3.35, 10.0, 34.07], [-0.28, 4.99, 32.83], [-1.98, 1.72, 32.82], [2.2, 4.46, 32.29], [4.41, 8.89, 32.22], [2.81, 7.01, 31.48], [-0.65, 8.57, 31.49], [-3.42, 9.91, 29.97], [1.09, 7.84, 30.33], [1.82, 9.64, 29.23], [0.44, 6.14, 29.06], [2.18, 4.47, 29.27]], "relaxed_positions_A": [[-4.44, 4.44, 7.03], [-2.22, 6.66, 6.81], [-2.22, 6.65, 9.02], [-4.44, 6.65, 9.05], [-2.22, 4.44, 9.05], [-4.44, 4.43, 11.28], [-2.22, 6.66, 11.25], [-2.22, 6.66, 13.47], [-4.44, 6.66, 13.47], [-2.22, 4.44, 13.47], [-4.44, 4.44, 15.68], [-2.22, 6.66, 15.68], [-2.22, 6.66, 17.9], [-4.44, 6.66, 17.9], [-2.22, 4.44, 17.9], [-4.44, 4.44, 20.12], [-2.22, 6.66, 20.12], [-2.22, 6.66, 22.34], [-4.44, 6.66, 22.34], [-2.22, 4.44, 22.34], [-4.41, 4.45, 24.46], [-2.23, 6.66, 24.6], [-2.22, 6.66, 26.85], [-4.4, 6.53, 26.22], [-2.16, 4.36, 27.55], [-4.44, 8.87, 7.03], [-2.22, 11.1, 6.81], [-2.22, 11.09, 9.02], [-4.44, 11.09, 9.05], [-2.22, 8.88, 9.05], [-4.44, 8.87, 11.28], [-2.22, 11.1, 11.25], [-2.22, 11.09, 13.47], [-4.44, 11.09, 13.47], [-2.22, 8.88, 13.47], [-4.44, 8.88, 15.68], [-2.22, 11.09, 15.68], [-2.22, 11.09, 17.9], [-4.44, 11.09, 17.9], [-2.22, 8.88, 17.9], [-4.44, 8.88, 20.12], [-2.22, 11.09, 20.12], [-2.22, 11.09, 22.34], [-4.44, 11.09, 22.34], [-2.22, 8.88, 22.34], [-4.54, 8.77, 24.49], [-2.45, 10.76, 24.57], [-2.23, 11.18, 26.69], [-4.42, 10.92, 27.54], [-2.29, 8.96, 27.54], [4.44, 8.87, 7.03], [-6.66, 6.66, 6.81], [-6.66, 6.65, 9.02], [-0.0, 2.21, 9.05], [-6.66, 4.44, 9.05], [4.43, 8.87, 11.28], [-6.66, 6.66, 11.25], [-6.66, 6.66, 13.47], [0.0, 2.22, 13.47], [-6.66, 4.44, 13.47], [0.0, 0.0, 15.68], [-6.66, 6.66, 15.68], [-6.66, 6.66, 17.9], [0.0, 2.22, 17.9], [-6.66, 4.44, 17.9], [0.0, 0.0, 20.12], [-6.66, 6.66, 20.12], [-6.66, 6.66, 22.34], [0.0, 2.22, 22.34], [-6.66, 4.44, 22.34], [4.43, 8.87, 24.3], [-6.92, 6.79, 24.54], [-6.64, 6.6, 26.72], [-0.02, 2.4, 27.54], [-6.81, 4.43, 26.08], [-0.0, 4.44, 7.03], [2.22, 6.66, 6.81], [2.21, 6.65, 9.02], [-0.0, 6.65, 9.05], [2.21, 4.44, 9.05], [-0.01, 4.43, 11.28], [2.22, 6.66, 11.25], [2.22, 6.66, 13.47], [0.0, 6.66, 13.47], [2.22, 4.44, 13.47], [0.0, 4.44, 15.68], [2.22, 6.66, 15.68], [2.22, 6.66, 17.9], [0.0, 6.66, 17.9], [2.22, 4.44, 17.9], [0.0, 4.44, 20.12], [2.22, 6.66, 20.12], [2.22, 6.66, 22.34], [0.0, 6.66, 22.34], [2.22, 4.44, 22.34], [0.1, 4.53, 24.48], [2.49, 6.53, 24.54], [2.19, 6.71, 26.71], [-0.04, 6.78, 26.19], [2.21, 4.44, 26.57], [-0.0, 8.87, 7.03], [-2.22, 2.22, 6.81], [-2.22, 2.22, 9.02], [-0.0, 11.09, 9.05], [2.21, 8.88, 9.05], [-0.01, 8.87, 11.28], [-2.22, 2.22, 11.25], [-2.22, 2.22, 13.47], [0.0, 11.09, 13.47], [2.22, 8.88, 13.47], [0.0, 8.88, 15.68], [-2.22, 2.22, 15.68], [-2.22, 2.22, 17.9], [0.0, 11.09, 17.9], [2.22, 8.88, 17.9], [0.0, 8.88, 20.12], [-2.22, 2.22, 20.12], [-2.22, 2.22, 22.34], [0.0, 11.09, 22.34], [2.22, 8.88, 22.34], [-0.03, 8.87, 24.46], [-1.99, 2.54, 24.57], [-2.21, 2.14, 26.7], [-4.44, 2.23, 26.34], [2.36, 8.88, 26.1], [-2.23, 6.68, 50.64], [0.52, 2.35, 50.77], [-2.76, 4.36, 50.77], [-5.56, 5.56, 49.44], [-1.12, 3.35, 49.63], [-2.44, 11.63, 48.34], [-4.25, 8.38, 48.36], [-4.45, 2.24, 47.63], [-0.02, 0.02, 47.62], [-3.89, 4.76, 46.88], [-7.24, 6.37, 46.89], [-1.13, 3.35, 45.67], [-5.57, 5.57, 45.66], [-4.74, 7.23, 44.43], [-6.4, 3.9, 44.44], [-2.24, 6.68, 43.73], [-4.46, 2.24, 43.73], [0.54, 2.52, 43.03], [-2.8, 4.18, 43.03], [-5.57, 5.56, 41.8], [-1.13, 3.35, 41.79], [-2.52, 11.67, 40.56], [-4.18, 8.34, 40.57], [-4.46, 2.24, 39.86], [-2.24, 6.68, 39.86], [-3.9, 4.74, 39.16], [-7.23, 6.4, 39.16], [-1.13, 3.35, 37.93], [-5.57, 5.57, 37.93], [-4.74, 7.23, 36.7], [-6.4, 3.9, 36.7], [-2.24, 6.68, 35.99], [-4.46, 2.24, 35.99], [0.54, 2.52, 35.29], [-2.8, 4.18, 35.29], [-5.57, 5.56, 34.06], [-1.13, 3.35, 34.06], [-2.5, 11.62, 32.8], [-4.21, 8.37, 32.81], [-4.46, 2.23, 32.46], [-2.25, 6.67, 32.18], [-3.83, 4.78, 31.46], [-7.3, 6.35, 31.49], [-1.05, 3.43, 29.94], [-5.59, 5.53, 30.32], [-4.94, 7.24, 29.06], [-6.33, 3.76, 29.2], [-4.47, 2.26, 29.43], [-0.01, 0.03, 50.64], [-1.7, 9.01, 50.77], [-4.98, 11.02, 50.77], [1.1, 7.78, 49.44], [-3.34, 10.01, 49.63], [-0.22, 4.97, 48.34], [-2.03, 1.72, 48.36], [2.2, 4.46, 47.63], [-2.23, 6.68, 47.62], [2.77, 6.98, 46.88], [-0.59, 8.59, 46.89], [-3.35, 10.0, 45.67], [1.09, 7.78, 45.66], [1.92, 9.45, 44.43], [0.25, 6.12, 44.44], [-0.02, 0.02, 43.73], [2.2, 4.46, 43.73], [-1.68, 9.17, 43.03], [-5.01, 10.84, 43.03], [1.09, 7.78, 41.8], [-3.35, 10.0, 41.79], [-0.3, 5.01, 40.56], [-1.97, 1.68, 40.57], [2.2, 4.46, 39.86], [-0.02, 0.02, 39.86], [2.76, 6.96, 39.16], [-0.58, 8.62, 39.16], [-3.35, 10.0, 37.93], [1.09, 7.78, 37.93], [1.92, 9.45, 36.7], [0.25, 6.12, 36.7], [-0.02, 0.02, 35.99], [2.2, 4.46, 35.99], [-1.68, 9.17, 35.29], [-5.01, 10.84, 35.29], [1.09, 7.78, 34.06], [-3.35, 10.0, 34.06], [-0.28, 4.99, 32.81], [-1.98, 1.73, 32.8], [2.2, 4.46, 32.35], [4.41, 8.89, 32.18], [2.81, 7.01, 31.47], [-0.66, 8.57, 31.47], [-3.42, 9.92, 29.94], [1.09, 7.83, 30.31], [1.82, 9.62, 29.21], [0.46, 6.13, 29.05], [2.19, 4.46, 29.33]], "largest_force_eV_per_A": 0.067}, "notes_on_the_results": {"warnings": ["Ag₂BaGeS₄'s bare levels, and so the dipole, are those of its partly filled plane, and may be far from a real surface's. So may the line-up, where the crystals hardly bond."]}, "run_times": ["structure search with the learned potential PET-MAD and D3 (221 atoms): 530 s on 16 vCPUs (AMD EPYC).", "r²SCAN+rVV10 potentials and edges of a bulk crystal in our DFT code, 2 runs (5 to 8 atoms): 3 to 5 s each on 16 vCPUs (AMD EPYC).", "HSE06 band edges of a bulk crystal in our DFT code, 2 runs (5 to 8 atoms): 7 to 12 s each on 16 vCPUs (AMD EPYC, Intel Xeon).", "r²SCAN+rVV10 relaxation of a slab in our DFT code, 5 runs (96 to 221 atoms): 49 to 1,362 s each on 16 vCPUs (AMD EPYC, Intel Xeon).", "r²SCAN+rVV10 single point of a slab in our DFT code, 5 runs (96 to 221 atoms): 69 to 652 s each on 16 vCPUs (Intel Xeon)."]}